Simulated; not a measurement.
{"material": "P6₃/mmc MoS₂(0001) on F-43m AlP(110)", "family": "junctions of semiconductors and insulators", "design": {"substrate": "AlP", "film": "MoS2", "fit": 1}, "method": "One abrupt interface between two stoichiometric slabs in vacuum, at 0 K, with the film strained to the substrate. Indices are on the axes of each space group's standard setting. Each crystal was relaxed beforehand in r²SCAN+rVV10 in VASP. The learned potential PET-MAD ranked its faces and endings, and with D3 chose the arrangement, and but for magnetic metals and some other magnets set the film's thinning and inner displacements and each slab's far face, which DFT holds as they are. r²SCAN+rVV10 in our DFT code (PAW, 480 eV, dipole correction) relaxed up to 6 Å on each side of the interface, and the same atoms of each slab alone, for up to three pairs of endings. The values are those of the pair with the highest work of separation less the cost of its two cuts, which is the potential's less what the bare slabs gain in DFT. Band edges are those of the unstrained bulk crystals in HSE06, plus any spin–orbit shift from r²SCAN in VASP, lined up by the atoms' potentials in each slab's middle, and followed to the interface along any field there.", "check_against_measurements": {"summary": "The valence offsets were compared with published measurements on 103 pairs, whatever face was measured, and the conduction offsets on 40, many of them derived from measured gaps. They were 0.91 and 0.93 eV off (root mean square). Half of the valence offsets were within 0.38 eV, but 19 missed by over 1 eV, and the worst by 3.9 eV. Sorted afterwards, those with a face that is said to be made neutral by a partly filled plane, or with a warning of a field, did no better than predicting no change, and those with a gap of over 6 eV were about 1.2 eV off. The work and the dipole are unchecked. About a fifth of the library was added after this comparison: most of its magnets, ordered alloys and semimetals, every crystal of over 24 atoms, and those with Pr, Nd or a noble gas.", "properties": {"valence offset": {"bar": "missed, with a mean error in a change of 0.92 eV, against a bar of 0.35 and 1.76 for predicting no change", "least_change_taken_as_resolved": "0.95 eV"}, "conduction offset": {"bar": "missed, with a mean error in a change of 0.70 eV, against a bar of 0.35 and 1.42 for predicting no change", "least_change_taken_as_resolved": "0.95 eV"}}}, "known_limit": "Our DFT code often warns that a k-mesh, which is shifted off Γ, lacks the crystal's symmetry. For 107 bulk crystals with that warning, the HSE06 gaps were within 0.1 eV of VASP's. Its effect on the slabs is untested.", "warnings": ["Nothing tests how far the two crystals would react in time, or whether this interface could be grown. Other faces, endings or oxygen contents can give very different values."], "substrate": {"formula": "AlP", "space_group": "F-43m", "lattice_lengths_A": [5.464, 5.464, 5.464], "face": "(110)", "cells_in_the_ending": 1, "outer_planes_before_relaxing": "AlP, AlP at 1.9 Å", "on_the_relaxed_bare_face": "each element's outermost atom lies at a depth of 0.0 Å for P and 0.6 Å for Al", "hse06_gap_eV": 2.27, "r2scan_rvv10_gap_without_spin_orbit_coupling_eV": 1.86, "spin_orbit_coupling_included": false, "bare_ionisation_energy_eV": 6.29, "bare_electron_affinity_eV": 4.03}, "film": {"formula": "MoS2", "space_group": "P6_3/mmc", "lattice_lengths_A": [3.175, 3.175, 12.402], "face": "(0001)", "cells_in_the_ending": 1, "outer_planes_before_relaxing": "S, Mo at 1.6 Å", "on_the_relaxed_bare_face": "each element's outermost atom lies at a depth of 0.0 Å for S and 1.6 Å for Mo", "note": "The lattice lengths are the unstrained crystal's, and the bare levels the strained film's.", "hse06_gap_eV": 1.45, "r2scan_rvv10_gap_without_spin_orbit_coupling_eV": 1.01, "spin_orbit_coupling_included": true, "bare_ionisation_energy_eV": 5.75, "bare_electron_affinity_eV": 4.3}, "fit": "12 cells of MoS₂(0001) on 5 of AlP(110), with [1-210] along [1-11], in 105.5 Å² and 244 atoms; the film is strained by +1.4% and −0.6% in the plane and +0.4% along its normal", "values": {"valence_offset_eV": 0.6, "conduction_offset_eV": -0.22, "work_of_separation_J_per_m2": 0.25, "shortest_distance_across_A": 3.32, "interface_dipole_eV": 0.06, "alignment": "straddling (type I), with the lower conduction edge in MoS₂ and the higher valence edge in MoS₂"}, "standard_errors": {}, "definitions": {"valence_offset_eV": "The film's valence edge less the substrate's.", "conduction_offset_eV": "The film's conduction edge less the substrate's.", "work_of_separation_J_per_m2": "The energy to part the interface into two relaxed slabs, with the film still strained.", "shortest_distance_across_A": "The shortest distance between an atom of the substrate and one of the film.", "interface_dipole_eV": "How far joining raises the film's levels against the substrate's, from where a common vacuum level puts them."}, "search": ["the learned potential PET-MAD, with D3's dispersion, relaxed 32 placings, and has a work of separation of 0.23 J/m² for this one", "AlP ends, before relaxing and in one cell of its face, in AlP, AlP at 1.9 Å", "MoS₂ ends, before relaxing and in one cell of its face, in S, Mo at 1.6 Å"], "other_endings": [], "bonding": "shortest distance across 3.32 Å (S–P, the film's atom first); contacts within 1.17 times their covalent radii and 0.7 Å of both atoms' shortest: none", "structure": {"cell_A": [[-7.727, 5.464, 0.0], [-3.863, -10.927, 0.0], [0.0, 0.0, 56.0]], "symbols": "Al P Al P Al P Al P Al P Al P Al P Al P Al P Al P Al P Al P Al P Al P Al P Al P Al P Al P Al P Al P Al P Al P Al P Al P Al P Al P Al P Al P Al P Al P Al P Al P Al P Al P Al P Al P Al P Al P Al P Al P Al P Al P Al P Al P Al P Al P Al P Al P Al P Al P S Mo S S Mo S S Mo S S Mo S S Mo S S Mo S S Mo S S Mo S S Mo S S Mo S S Mo S S Mo S S Mo S S Mo S S Mo S S Mo S S Mo S S Mo S S Mo S S Mo S S Mo S S Mo S S Mo S S Mo S S Mo S S Mo S S Mo S S Mo S S Mo S S Mo S S Mo S S Mo S S Mo S S Mo S S Mo S S Mo S S Mo S S Mo S S Mo S S Mo S S Mo S S Mo S S Mo S S Mo S S Mo S S Mo S S Mo S S Mo S", "substrate_atoms": 100, "positions_from_the_learned_potential_A": [[-5.8, -3.14, 7.34], [-7.73, -4.24, 6.74], [-7.73, -5.46, 8.76], [-5.8, -1.36, 8.85], [-5.79, -2.75, 10.79], [-7.73, -4.12, 10.75], [-7.73, -5.46, 12.7], [-5.8, -1.37, 12.7], [-5.8, -2.73, 14.63], [-7.73, -4.1, 14.63], [-7.73, -5.46, 16.56], [-5.8, -1.37, 16.56], [-5.8, -2.73, 18.49], [-7.73, -4.1, 18.49], [-7.73, -5.47, 20.41], [-5.8, -1.39, 20.44], [-5.8, -2.72, 22.43], [-7.73, -4.09, 22.35], [-7.73, -5.85, 23.87], [-5.79, -1.51, 24.45], [-5.8, 2.33, 7.34], [-7.73, 1.22, 6.74], [-7.73, 0.0, 8.76], [-5.8, 4.1, 8.85], [-5.79, 2.72, 10.79], [-7.73, 1.34, 10.75], [-7.73, 0.0, 12.7], [-9.66, -6.83, 12.7], [-5.8, 2.73, 14.63], [-7.73, 1.37, 14.63], [-7.73, 0.0, 16.56], [-9.66, -6.83, 16.56], [-5.8, 2.73, 18.49], [-7.73, 1.37, 18.49], [-7.73, -0.01, 20.41], [-5.8, 4.08, 20.43], [-5.8, 2.74, 22.42], [-7.73, 1.37, 22.35], [-7.73, -0.39, 23.88], [-5.79, 3.95, 24.43], [-1.94, -3.14, 7.34], [-3.87, -4.24, 6.74], [-3.86, -5.46, 8.76], [-1.93, -1.36, 8.85], [-1.93, -2.75, 10.79], [-3.86, -4.12, 10.75], [-3.86, -5.46, 12.7], [-1.93, -1.37, 12.7], [-1.93, -2.73, 14.63], [-3.86, -4.1, 14.63], [-3.86, -5.46, 16.56], [-1.93, -1.37, 16.56], [-1.93, -2.73, 18.49], [-3.86, -4.1, 18.49], [-3.87, -5.47, 20.41], [-1.93, -1.39, 20.44], [-1.94, -2.72, 22.43], [-3.86, -4.1, 22.36], [-3.87, -5.86, 23.88], [-1.93, -1.49, 24.44], [-5.8, -8.6, 7.34], [-3.87, 1.22, 6.74], [-3.86, 0.0, 8.76], [-5.8, -6.83, 8.85], [-5.79, -8.21, 10.79], [-3.86, 1.34, 10.75], [-3.86, 0.0, 12.7], [-5.8, -6.83, 12.7], [-5.8, -8.2, 14.63], [-3.86, 1.37, 14.63], [-3.86, 0.0, 16.56], [-5.8, -6.83, 16.56], [-5.8, -8.2, 18.49], [-3.86, 1.37, 18.49], [-3.86, -0.02, 20.4], [-5.8, -6.85, 20.43], [-5.8, -8.19, 22.42], [-3.87, 1.37, 22.33], [-3.87, -0.38, 23.86], [-5.81, -6.98, 24.44], [-9.66, -3.14, 7.34], [-3.87, -9.7, 6.74], [-3.86, -10.92, 8.76], [-9.66, -1.36, 8.85], [-9.66, -2.75, 10.79], [-3.86, -9.59, 10.75], [0.0, 0.0, 12.7], [-9.66, -1.37, 12.7], [-9.66, -2.73, 14.63], [-3.86, -9.56, 14.63], [0.0, 0.0, 16.56], [-9.66, -1.37, 16.56], [-9.66, -2.73, 18.49], [-3.86, -9.56, 18.49], [-7.73, 5.45, 20.4], [-9.66, -1.38, 20.44], [-9.66, -2.72, 22.42], [-3.87, -9.55, 22.34], [-7.72, 5.08, 23.86], [-9.66, -1.52, 24.45], [-8.0, -0.63, 49.26], [-6.93, 0.89, 47.71], [-8.0, -0.62, 46.16], [-6.92, 0.9, 43.11], [-7.99, -0.62, 41.55], [-6.92, 0.9, 40.0], [-7.99, -0.62, 36.88], [-6.92, 0.9, 35.33], [-7.99, -0.62, 33.78], [-6.9, 0.91, 30.74], [-7.98, -0.6, 29.19], [-6.92, 0.91, 27.62], [-7.68, 2.56, 49.26], [-6.61, 4.07, 47.71], [-7.68, 2.56, 46.16], [-6.6, 4.08, 43.11], [-7.67, 2.57, 41.55], [-6.6, 4.09, 40.0], [-7.67, 2.57, 36.88], [-6.6, 4.08, 35.33], [-7.67, 2.57, 33.78], [-6.58, 4.1, 30.74], [-7.66, 2.58, 29.2], [-6.61, 4.1, 27.65], [-11.22, -5.18, 49.26], [-10.15, -3.67, 47.71], [-11.22, -5.18, 46.16], [-10.14, -3.66, 43.11], [-11.21, -5.17, 41.55], [-10.14, -3.65, 40.0], [-11.21, -5.17, 36.88], [-10.14, -3.66, 35.33], [-11.21, -5.17, 33.78], [-10.12, -3.64, 30.74], [-11.2, -5.15, 29.2], [-10.14, -3.65, 27.63], [-3.17, -7.46, 49.26], [-9.83, -0.48, 47.71], [-3.17, -7.45, 46.16], [-9.82, -0.47, 43.11], [-3.16, -7.45, 41.55], [-9.82, -0.47, 40.0], [-3.16, -7.45, 36.88], [-9.82, -0.47, 35.33], [-3.16, -7.45, 33.78], [-9.8, -0.45, 30.75], [-3.15, -7.44, 29.2], [-9.81, -0.45, 27.65], [-2.85, -4.27, 49.26], [-1.78, -2.76, 47.71], [-2.85, -4.27, 46.16], [-1.77, -2.75, 43.11], [-2.84, -4.26, 41.55], [-1.77, -2.74, 40.0], [-2.84, -4.26, 36.88], [-1.77, -2.75, 35.33], [-2.84, -4.26, 33.78], [-1.76, -2.73, 30.75], [-2.83, -4.24, 29.2], [-1.76, -2.75, 27.65], [-2.52, -1.08, 49.26], [-1.46, 0.43, 47.71], [-2.52, -1.08, 46.16], [-1.45, 0.44, 43.11], [-2.52, -1.07, 41.55], [-1.45, 0.44, 40.0], [-2.52, -1.07, 36.88], [-1.45, 0.44, 35.33], [-2.51, -1.07, 33.78], [-1.44, 0.46, 30.74], [-2.5, -1.06, 29.19], [-1.43, 0.46, 27.63], [-6.07, -8.82, 49.26], [-5.0, -7.31, 47.71], [-6.07, -8.82, 46.16], [-4.99, -7.3, 43.11], [-6.06, -8.81, 41.55], [-4.99, -7.3, 40.0], [-6.06, -8.81, 36.88], [-4.99, -7.3, 35.33], [-6.06, -8.81, 33.78], [-4.98, -7.28, 30.74], [-6.05, -8.8, 29.18], [-4.96, -7.29, 27.65], [-5.74, -5.63, 49.26], [-4.67, -4.12, 47.71], [-5.74, -5.63, 46.16], [-4.67, -4.11, 43.11], [-5.74, -5.62, 41.55], [-4.67, -4.11, 40.0], [-5.73, -5.62, 36.88], [-4.66, -4.11, 35.33], [-5.73, -5.62, 33.78], [-4.67, -4.1, 30.73], [-5.73, -5.61, 29.18], [-4.65, -4.1, 27.62], [-5.42, -2.45, 49.26], [-4.35, -0.93, 47.71], [-5.42, -2.45, 46.16], [-4.34, -0.92, 43.11], [-5.41, -2.44, 41.55], [-4.34, -0.92, 40.0], [-5.41, -2.44, 36.88], [-4.34, -0.92, 35.33], [-5.41, -2.44, 33.78], [-4.34, -0.91, 30.73], [-5.41, -2.43, 29.17], [-4.32, -0.91, 27.63], [-5.1, 0.74, 49.26], [-4.03, 2.25, 47.71], [-5.1, 0.74, 46.16], [-4.02, 2.26, 43.11], [-5.09, 0.75, 41.55], [-4.02, 2.26, 40.0], [-5.09, 0.75, 36.88], [-4.02, 2.26, 35.33], [-5.09, 0.75, 33.78], [-4.02, 2.28, 30.73], [-5.08, 0.76, 29.17], [-4.01, 2.28, 27.62], [-8.64, -7.0, 49.26], [-7.57, -5.49, 47.71], [-8.64, -7.0, 46.16], [-7.56, -5.48, 43.11], [-8.63, -6.99, 41.55], [-7.56, -5.48, 40.0], [-8.63, -6.99, 36.88], [-7.56, -5.48, 35.33], [-8.63, -6.99, 33.78], [-7.56, -5.47, 30.73], [-8.63, -6.98, 29.17], [-7.56, -5.46, 27.62], [-8.32, -3.81, 49.26], [-7.25, -2.3, 47.71], [-8.32, -3.81, 46.16], [-7.24, -2.29, 43.11], [-8.31, -3.8, 41.55], [-7.24, -2.29, 40.0], [-8.31, -3.8, 36.88], [-7.24, -2.29, 35.33], [-8.31, -3.8, 33.78], [-7.23, -2.28, 30.73], [-8.3, -3.79, 29.18], [-7.24, -2.28, 27.63]], "relaxed_positions_A": [[-5.8, -3.14, 7.34], [-7.73, -4.24, 6.74], [-7.73, -5.46, 8.76], [-5.8, -1.36, 8.85], [-5.79, -2.75, 10.79], [-7.73, -4.12, 10.75], [-7.73, -5.46, 12.7], [-5.8, -1.37, 12.7], [-5.8, -2.73, 14.63], [-7.73, -4.1, 14.63], [-7.73, -5.46, 16.56], [-5.8, -1.37, 16.56], [-5.8, -2.73, 18.49], [-7.73, -4.1, 18.49], [-7.73, -5.47, 20.41], [-5.8, -1.39, 20.44], [-5.8, -2.72, 22.44], [-7.73, -4.09, 22.35], [-7.73, -5.84, 23.89], [-5.79, -1.51, 24.46], [-5.8, 2.33, 7.34], [-7.73, 1.22, 6.74], [-7.73, 0.0, 8.76], [-5.8, 4.1, 8.85], [-5.79, 2.72, 10.79], [-7.73, 1.34, 10.75], [-7.73, 0.0, 12.7], [-9.66, -6.83, 12.7], [-5.8, 2.73, 14.63], [-7.73, 1.37, 14.63], [-7.73, 0.0, 16.56], [-9.66, -6.83, 16.56], [-5.8, 2.73, 18.49], [-7.73, 1.37, 18.49], [-7.73, -0.01, 20.41], [-5.8, 4.08, 20.44], [-5.79, 2.74, 22.42], [-7.73, 1.37, 22.36], [-7.73, -0.38, 23.89], [-5.79, 3.95, 24.45], [-1.94, -3.14, 7.34], [-3.87, -4.24, 6.74], [-3.86, -5.46, 8.76], [-1.93, -1.36, 8.85], [-1.93, -2.75, 10.79], [-3.86, -4.12, 10.75], [-3.86, -5.46, 12.7], [-1.93, -1.37, 12.7], [-1.93, -2.73, 14.63], [-3.86, -4.1, 14.63], [-3.86, -5.46, 16.56], [-1.93, -1.37, 16.56], [-1.93, -2.73, 18.49], [-3.86, -4.1, 18.49], [-3.87, -5.47, 20.41], [-1.93, -1.39, 20.45], [-1.93, -2.72, 22.44], [-3.87, -4.09, 22.36], [-3.87, -5.85, 23.89], [-1.93, -1.49, 24.45], [-5.8, -8.6, 7.34], [-3.87, 1.22, 6.74], [-3.86, 0.0, 8.76], [-5.8, -6.83, 8.85], [-5.79, -8.21, 10.79], [-3.86, 1.34, 10.75], [-3.86, 0.0, 12.7], [-5.8, -6.83, 12.7], [-5.8, -8.2, 14.63], [-3.86, 1.37, 14.63], [-3.86, 0.0, 16.56], [-5.8, -6.83, 16.56], [-5.8, -8.2, 18.49], [-3.86, 1.37, 18.49], [-3.86, -0.01, 20.41], [-5.8, -6.85, 20.44], [-5.8, -8.18, 22.42], [-3.86, 1.38, 22.34], [-3.87, -0.37, 23.88], [-5.8, -6.98, 24.45], [-9.66, -3.14, 7.34], [-3.87, -9.7, 6.74], [-3.86, -10.92, 8.76], [-9.66, -1.36, 8.85], [-9.66, -2.75, 10.79], [-3.86, -9.59, 10.75], [0.0, 0.0, 12.7], [-9.66, -1.37, 12.7], [-9.66, -2.73, 14.63], [-3.86, -9.56, 14.63], [0.0, 0.0, 16.56], [-9.66, -1.37, 16.56], [-9.66, -2.73, 18.49], [-3.86, -9.56, 18.49], [-7.73, 5.45, 20.41], [-9.66, -1.38, 20.44], [-9.66, -2.72, 22.43], [-3.86, -9.55, 22.35], [-7.72, 5.09, 23.88], [-9.66, -1.52, 24.46], [-7.98, -0.6, 49.34], [-6.91, 0.92, 47.78], [-7.98, -0.6, 46.23], [-6.9, 0.93, 43.18], [-7.97, -0.59, 41.63], [-6.9, 0.93, 40.08], [-7.97, -0.59, 36.96], [-6.9, 0.93, 35.4], [-7.97, -0.59, 33.85], [-6.9, 0.9, 30.74], [-7.98, -0.61, 29.19], [-6.92, 0.91, 27.63], [-7.65, 2.59, 49.34], [-6.58, 4.1, 47.78], [-7.65, 2.59, 46.23], [-6.57, 4.11, 43.18], [-7.64, 2.6, 41.63], [-6.58, 4.11, 40.08], [-7.64, 2.6, 36.96], [-6.57, 4.11, 35.4], [-7.64, 2.6, 33.85], [-6.58, 4.09, 30.75], [-7.66, 2.58, 29.2], [-6.61, 4.1, 27.66], [-11.2, -5.15, 49.34], [-10.13, -3.64, 47.78], [-11.19, -5.15, 46.23], [-10.12, -3.63, 43.18], [-11.19, -5.14, 41.63], [-10.12, -3.63, 40.08], [-11.19, -5.14, 36.96], [-10.12, -3.63, 35.4], [-11.19, -5.14, 33.85], [-10.12, -3.65, 30.75], [-11.2, -5.15, 29.21], [-10.14, -3.65, 27.64], [-3.15, -7.43, 49.34], [-9.8, -0.45, 47.78], [-3.15, -7.43, 46.23], [-9.79, -0.44, 43.18], [-3.14, -7.42, 41.63], [-9.79, -0.44, 40.08], [-3.14, -7.42, 36.96], [-9.79, -0.44, 35.4], [-3.14, -7.42, 33.85], [-9.8, -0.46, 30.76], [-3.15, -7.43, 29.21], [-9.82, -0.45, 27.66], [-2.82, -4.24, 49.34], [-1.76, -2.73, 47.78], [-2.82, -4.24, 46.23], [-1.75, -2.72, 43.18], [-2.82, -4.23, 41.63], [-1.75, -2.71, 40.08], [-2.82, -4.23, 36.96], [-1.75, -2.72, 35.4], [-2.81, -4.23, 33.85], [-1.76, -2.73, 30.76], [-2.83, -4.24, 29.21], [-1.76, -2.75, 27.66], [-2.5, -1.05, 49.34], [-1.43, 0.46, 47.78], [-2.5, -1.05, 46.23], [-1.42, 0.47, 43.18], [-2.49, -1.04, 41.63], [-1.42, 0.47, 40.08], [-2.49, -1.04, 36.96], [-1.42, 0.47, 35.4], [-2.49, -1.04, 33.85], [-1.44, 0.46, 30.75], [-2.5, -1.06, 29.19], [-1.43, 0.46, 27.64], [-6.04, -8.79, 49.34], [-4.97, -7.28, 47.78], [-6.04, -8.79, 46.23], [-4.96, -7.27, 43.18], [-6.04, -8.78, 41.63], [-4.97, -7.27, 40.08], [-6.03, -8.78, 36.96], [-4.96, -7.27, 35.4], [-6.03, -8.78, 33.85], [-4.98, -7.28, 30.75], [-6.05, -8.8, 29.19], [-4.96, -7.29, 27.66], [-5.72, -5.6, 49.34], [-4.65, -4.09, 47.78], [-5.72, -5.6, 46.23], [-4.64, -4.08, 43.18], [-5.71, -5.59, 41.63], [-4.64, -4.08, 40.08], [-5.71, -5.6, 36.96], [-4.64, -4.08, 35.4], [-5.71, -5.6, 33.85], [-4.67, -4.1, 30.74], [-5.73, -5.61, 29.18], [-4.65, -4.1, 27.63], [-5.4, -2.42, 49.34], [-4.33, -0.91, 47.78], [-5.4, -2.42, 46.23], [-4.32, -0.89, 43.18], [-5.39, -2.41, 41.63], [-4.32, -0.89, 40.08], [-5.39, -2.41, 36.96], [-4.32, -0.89, 35.4], [-5.39, -2.41, 33.85], [-4.34, -0.91, 30.73], [-5.41, -2.42, 29.18], [-4.32, -0.91, 27.63], [-5.08, 0.77, 49.34], [-4.01, 2.28, 47.78], [-5.08, 0.77, 46.23], [-4.0, 2.29, 43.18], [-5.07, 0.78, 41.63], [-4.0, 2.29, 40.08], [-5.07, 0.78, 36.96], [-4.0, 2.29, 35.4], [-5.07, 0.78, 33.85], [-4.02, 2.28, 30.73], [-5.08, 0.76, 29.18], [-4.01, 2.27, 27.62], [-8.62, -6.97, 49.34], [-7.55, -5.46, 47.78], [-8.62, -6.97, 46.23], [-7.54, -5.45, 43.18], [-8.61, -6.96, 41.63], [-7.54, -5.45, 40.08], [-8.61, -6.96, 36.96], [-7.54, -5.45, 35.4], [-8.61, -6.96, 33.85], [-7.56, -5.47, 30.73], [-8.63, -6.98, 29.18], [-7.56, -5.46, 27.62], [-8.3, -3.78, 49.34], [-7.23, -2.27, 47.78], [-8.3, -3.78, 46.23], [-7.22, -2.26, 43.18], [-8.29, -3.77, 41.63], [-7.22, -2.26, 40.08], [-8.29, -3.77, 36.96], [-7.22, -2.26, 35.4], [-8.29, -3.77, 33.85], [-7.23, -2.28, 30.74], [-8.31, -3.79, 29.19], [-7.24, -2.28, 27.64]], "largest_force_eV_per_A": 0.022}, "run_times": ["structure search with the learned potential PET-MAD and D3 (244 atoms): 332 s on 16 vCPUs (AMD EPYC).", "r²SCAN+rVV10 potentials and edges of a bulk crystal in our DFT code, 2 runs (2 to 6 atoms): 5 to 12 s each on 16 vCPUs (AMD EPYC, Intel Xeon).", "HSE06 band edges of a bulk crystal in our DFT code, 2 runs (2 to 6 atoms): 4 to 6 s each on 16 vCPUs (AMD EPYC).", "r²SCAN+rVV10 relaxation of a slab in our DFT code, 3 runs (100 to 244 atoms): 26 to 405 s each on 16 vCPUs (AMD EPYC).", "r²SCAN+rVV10 single point of a slab in our DFT code, 3 runs (100 to 244 atoms): 67 to 381 s each on 16 vCPUs (AMD EPYC)."]}